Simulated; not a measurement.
{"film": "amorphous In–Ga oxide (In:Ga = 1:1)", "defect": "one H in an oxygen vacancy", "series": "Single H atoms in oxygen vacancies in amorphous In–Ga oxide (In:Ga = 1:1), from site to site", "method": "Plane-wave PAW DFT in our DFT code, at the one k-point (¼, ¼, ¼) and at the film's own fixed lattice. r²SCAN found the structures, with the middle of a smooth cutoff at 330 eV in the searches and then at 540 eV. HSE06, DD-PBE0 and HISS are single points at those structures, at 510 eV. DD-PBE0 has 1/ε∞ = 0.275 of exact exchange, by the film's calculated ε∞, and HISS is a double range-separated hybrid. An even number of electrons was relaxed without spin, and then tested for a lower magnetic state in r²SCAN, but in the hybrids only at saddles with a narrow gap. \"HSE06, relaxed\" is no single point, but has each structure converged again in HSE06. At each charge DFT relaxed starting structures about the site, and for a full shell that stayed there a learned potential proposed more. The lowest form at the site was taken, which needn't be the lowest in the cell. Where hops were searched, it then settled, step by step, into any lower minimum that it reaches with its electrons kept, either over less than 0.2 eV or, if that minimum is no hop away, by a way no higher than its lowest hop. Values are for the settled form unless they say otherwise. Only forms with the H on metal were searched, and a hydroxyl beside trapped electrons may lie lower. Further electrons count as the defect's if a metal within 4.2 Å of the H has a good share of them, so their trap may be a new bond beside it. Some starts at −1 moved metals or an O by 1 to 3 Å to make room for one, and how fast such a form arises is unknown. The learned potential followed up only the first round of those starts, and only where that gave a new or lower form. A hop moves an O or H by over 1.5 Å to another site, or changes what an H is bonded to. It keeps any trapped electrons at every minimum and saddle on its way, and in r²SCAN has a barrier back of at least 0.15 eV. Its barrier is r²SCAN's highest saddle over the start, with no zero-point energy or correction for images. Where it has several, those within 0.1 eV of that one were tested too, and some lower ones, as where its prefactor is large. Its rate adds the waiting time over any of them that lengthens the wait by a quarter or more in some method. An untested one may still be the slowest. A rate is along that one way, and counts no time in any minimum but the start. A hop's end may fall further. A single hop may be undone, so these aren't the activation energies of diffusion. Climbing-image nudged elastic bands (NEBs) ran towards the likeliest neighbouring minima. A saddle was sought at each hump, and any that converged was relaxed down both sides, until saddles, or NEBs with no hump, joined the two ends, or a few rounds had run. The lowest hops found are given, with each sort of end in turn. Rates are from harmonic transition-state theory with quantum modes and no thermal expansion, times Skodje and Truhlar's tunnelling factor for a parabolic barrier. A prefactor is one saddle's rate divided by exp(−barrier/kT), so it includes the zero-point energy, which the barrier leaves out. Every method's rate has r²SCAN's prefactor, in which any other mode within 15 cm⁻¹ of zero counts as 15. The modes are the whole cell's, at the lower cutoff. Structures and charges are r²SCAN's. In, Ga and Zn count as bonded to O within 2.65, 2.35 and 2.5 Å, and to H within 2.45, 2.2 and 2.25. A bond to O is broken or made if it passes that by 0.15 Å on both sides. Coordinates are in Å from the O, the vacant site, the H or the middle of two H.", "film's_making": "The film is modelled by 8 cubic, periodic and stoichiometric cells of 180 atoms, with no surface and no hydrogen of their own. A learned potential cooled each from a melt, at 10 K/ps from 1,900 to 700 K, at no pressure. r²SCAN relaxed the cells to zero pressure, though a cube keeps a shear stress of about 1 GPa, and aged them: it put a vacancy (neutral, and +2) or a proton at each O, or a hydride beside each metal atom, relaxed, undid that and relaxed again, and kept any form that was over 0.04 eV lower with no O–O or metal–metal bond. A wider search can still find lower ones. A sputtered or ALD film isn't made so, and its structure may differ.", "known_errors": "At 34 sites r²SCAN's search was repeated with twice the effort and another seed. Of their 50 lowest barriers, 37 stayed within 0.05 eV. The rest moved by a median of 24%, and three several-fold, mostly as the defect began in another form. At the full cutoff and with opposite finite differences, 12 hops' r²SCAN prefactors moved by 0.08 of a decade (root mean square; 20%), but the harmonic approximation itself wasn't tested. Converged again in cells eight times as large, in r²SCAN at the lower cutoff, 61 barriers moved by 0.10 eV (root mean square; 12% of their mean), and most where the defect rearranges the film widely. Nine more had saddles whose filled level lay over r²SCAN's conduction edge or within 0.3 eV of it, and at least four of those ionised. Even with their electrons kept at the defect, the nine fell by 25% on average (17% in HSE06 at those structures), and two by over 75%. At the same structures, 31 r²SCAN barriers differed in VASP by 0.05 eV (root mean square; 6%). Against the RPA at the same structures, 36 barriers of defects with H were on average 12% lower in r²SCAN, and 7 to 8% in HSE06 and DD-PBE0, while HISS's scattered by 12%. For 24 of bare vacancies, the root mean square difference was 5% in HSE06 and DD-PBE0, 10% in r²SCAN and 14% in HISS.", "lab_check": "We found no measured barrier or rate that is known to be this defect's, so these values are unchecked. Models of films' anneals and transistors' drift that were built on like calculations have missed their tests against measurements.", "cell": {"atoms": "In36 Ga36 O108", "side_Å": 13.2, "film's_density_g/cm³": 6.02}, "site": "cell 3, site 149 (InGa3), an O that was chosen at random, apart from its cell's others", "charges": [{"charge": "+1", "start": {"vacant_O_site_in_the_perfect_film": {"its_metals_(and_how_many_O_each_has)": "Ga at 1.89 Å (5 O), Ga at 1.92 Å (4 O), In at 2.16 Å (6 O), Ga at 2.20 Å (5 O)", "Bader_charge_e": -1.34, "electron's_potential_energy_over_the_mean_at_O_eV": -0.31}, "hydrogen_is": "H on metal", "hydrogen": [{"nearest_O_Å": 2.628, "its_metals": "Ga at 1.68 Å (4 O), In at 1.92 Å (5 O)", "Bader_charge_e": -0.49}]}, "search": "36 relaxations at neighbouring places, 23 NEBs and 29 saddles", "ionising": "It can give electrons to the conduction band, as it becomes a hydroxyl. In r²SCAN the lowest such way found has its top 1.87 eV over the start. That is only an upper bound, and has no rate, since the band lies well over its true edge at this k-point.", "hops": [{"hop": "H moves among the metals", "saddles_on_the_way": 1, "H_moves_Å": [3.06], "film's_change": {"furthest_move": "O by 1.13 Å", "move_over_0.5_Å": "4 O and 1 Ga", "bonds_broken": "3 In–O", "bonds_made": "1 In–O and 1 Ga–O"}, "saddle": {"its_unstable_mode_moves_most": "H", "hydrogen": [{"nearest_O_Å": 2.358, "its_metals": "Ga at 1.76 Å (4 O), In at 2.17 Å (5 O), In at 2.41 Å (5 O)", "Bader_charge_e": -0.47}], "atoms_within_3.5_Å_of_the_moving_H_xyz": "H 0.00 0.00 0.00; Ga -1.62 -0.21 0.65; In 1.29 -0.97 1.44; O -1.89 1.38 -0.27; In -0.95 -0.40 -2.18; O 2.23 -0.88 -0.34; O -1.70 -1.68 -0.58; O -0.67 -0.82 2.25; O 2.11 1.76 -0.19; O 1.32 1.01 2.59; O 0.31 1.27 -2.80; O 0.72 -3.08 0.37; Ga 1.45 2.35 -1.83; O 0.74 -1.56 -2.94; Ga -1.11 -3.25 0.24", "imaginary_wavenumber_cm⁻¹": 129}, "end": {"hydrogen_is": "H on metal", "hydrogen": [{"nearest_O_Å": 2.384, "its_metals": "In at 1.83 Å (5 O), Ga at 1.89 Å (4 O)", "Bader_charge_e": -0.42}]}, "end_over_the_start_eV": {"r²SCAN": 1.54, "HSE06": 1.48, "DD-PBE0": 1.5, "HISS": 1.6, "HSE06, relaxed": 1.46}, "barrier_eV": {"r²SCAN": 1.82, "HSE06": 1.79, "DD-PBE0": 1.82, "HISS": 1.97, "HSE06, relaxed": 1.79}, "barrier's_range_across_methods": {"eV": 0.18, "percent_of_their_mean": 10}, "zero-point_change_eV": -0.06, "rates": {"100 °C": {"prefactor_THz": 1400.0, "log10_of_the_rate_per_second": {"r²SCAN": -9.4, "HSE06": -9.0, "DD-PBE0": -9.4, "HISS": -11.4, "HSE06, relaxed": -9.0}, "range_in_decades": 2.4, "H's_rate_over_D's": 1.3}, "250 °C": {"prefactor_THz": 1100.0, "log10_of_the_rate_per_second": {"r²SCAN": -2.4, "HSE06": -2.2, "DD-PBE0": -2.5, "HISS": -3.9, "HSE06, relaxed": -2.2}, "range_in_decades": 1.7, "H's_rate_over_D's": 1.2}, "400 °C": {"prefactor_THz": 1000.0, "log10_of_the_rate_per_second": {"r²SCAN": 1.4, "HSE06": 1.6, "DD-PBE0": 1.4, "HISS": 0.3, "HSE06, relaxed": 1.6}, "range_in_decades": 1.4, "H's_rate_over_D's": 1.1}}, "notes": ["Its prefactor is unusually large, as the modes are much softer at the saddle. The harmonic rate may be too high."]}, {"hop": "from H on metal to a hydroxyl", "saddles_on_the_way": 1, "H_moves_Å": [2.87], "film's_change": {"furthest_move": "In by 0.48 Å"}, "saddle": {"its_unstable_mode_moves_most": "H", "hydrogen": [{"nearest_O_Å": 1.367, "next_O_Å": 2.52, "between_those_O_Å": 3.08, "nearest_O's_metals": "Ga at 1.96 Å (4 O), Ga at 1.97 Å (4 O), In at 2.24 Å (5 O)", "its_metals": "Ga at 1.82 Å (4 O), In at 2.10 Å (4 O)", "Bader_charge_e": 0.02}], "atoms_within_3.5_Å_of_the_moving_H_xyz": "H 0.00 0.00 0.00; O 0.80 -0.75 0.82; Ga -1.11 -0.65 1.29; In -1.31 1.10 -1.21; O 1.54 0.35 -1.96; O -1.26 -2.29 0.10; O -0.06 2.64 -0.05; In 1.94 1.76 -0.55; O -0.71 0.86 2.44; In 0.79 -2.72 -0.23; Ga 1.97 -0.50 2.37; Ga -0.91 2.54 1.65; O -2.10 -0.62 -2.46; O 1.28 -2.26 -2.14; Ga -2.45 -1.99 -1.32; O -0.30 2.03 -2.77; O 3.29 0.73 0.79", "imaginary_wavenumber_cm⁻¹": 1370}, "end": {"hydrogen_is": "a hydroxyl", "hydrogen": [{"nearest_O_Å": 0.979, "next_O_Å": 1.96, "between_those_O_Å": 2.94, "nearest_O's_metals": "Ga at 2.02 Å (5 O), Ga at 2.07 Å (4 O), In at 2.28 Å (5 O)", "Bader_charge_e": 0.59}], "trapped_electrons": {"of_the_highest_filled_level": "Ga with 4 O has 21% (and gains 0.63 e), In with 4 O has 18% (and gains 0.54 e)", "closest_of_those_metals": "Ga–In at 2.73 Å, against 3.78 in the perfect film"}}, "end_over_the_start_eV": {"r²SCAN": 0.51, "HSE06": 0.41, "DD-PBE0": 0.44, "HISS": 0.61, "HSE06, relaxed": 0.41}, "barrier_eV": {"r²SCAN": 1.83, "HSE06": 1.82, "DD-PBE0": 1.87, "HISS": 2.1, "HSE06, relaxed": 1.82}, "barrier's_range_across_methods": {"eV": 0.28, "percent_of_their_mean": 15}, "zero-point_change_eV": -0.08, "rates": {"100 °C": {"prefactor_THz": 1100.0, "log10_of_the_rate_per_second": {"r²SCAN": -9.6, "HSE06": -9.5, "DD-PBE0": -10.1, "HISS": -13.3, "HSE06, relaxed": -9.5}, "range_in_decades": 3.7, "H's_rate_over_D's": 5.0}, "250 °C": {"prefactor_THz": 280.0, "log10_of_the_rate_per_second": {"r²SCAN": -3.1, "HSE06": -3.1, "DD-PBE0": -3.5, "HISS": -5.7, "HSE06, relaxed": -3.1}, "range_in_decades": 2.7, "H's_rate_over_D's": 2.4}, "400 °C": {"prefactor_THz": 180.0, "log10_of_the_rate_per_second": {"r²SCAN": 0.6, "HSE06": 0.6, "DD-PBE0": 0.3, "HISS": -1.4, "HSE06, relaxed": 0.6}, "range_in_decades": 2.1, "H's_rate_over_D's": 1.9}}}, {"hop": "from H on metal to a hydroxyl", "saddles_on_the_way": 1, "H_moves_Å": [3.24], "film's_change": {"furthest_move": "Ga by 0.61 Å", "move_over_0.5_Å": "1 Ga and 1 In", "bonds_made": "1 Ga–O"}, "saddle": {"its_unstable_mode_moves_most": "H", "hydrogen": [{"nearest_O_Å": 1.486, "its_metals": "In at 1.96 Å (5 O)", "Bader_charge_e": 0.04}], "atoms_within_3.5_Å_of_the_moving_H_xyz": "H 0.00 0.00 0.00; O 1.30 0.14 -0.70; In -1.54 1.19 -0.20; O 0.79 -0.99 2.08; In 1.81 1.62 0.66; O -0.31 1.96 -1.73; Ga -1.04 -0.75 2.32; Ga 0.83 0.72 -2.52; O -0.16 2.54 1.07; O -2.33 -0.74 -1.41; O 1.22 -2.41 -0.99; O -1.31 -2.36 1.15; In 0.75 -2.83 0.94; Ga 2.66 -1.19 -1.18; Ga -2.54 -2.08 -0.22", "imaginary_wavenumber_cm⁻¹": 1280}, "end": {"hydrogen_is": "a hydroxyl", "hydrogen": [{"nearest_O_Å": 0.974, "next_O_Å": 1.93, "between_those_O_Å": 2.53, "nearest_O's_metals": "Ga at 1.97 Å (5 O), In at 2.11 Å (5 O)", "Bader_charge_e": 0.59}], "trapped_electrons": {"of_the_highest_filled_level": "In with 4 O has 20% (and gains 0.65 e), Ga with 4 O has 18% (and gains 0.50 e)", "closest_of_those_metals": "In–Ga at 2.74 Å, against 3.78 in the perfect film"}}, "end_over_the_start_eV": {"r²SCAN": 0.13, "HSE06": 0.08, "DD-PBE0": 0.11, "HISS": 0.3, "HSE06, relaxed": 0.07}, "barrier_eV": {"r²SCAN": 1.96, "HSE06": 2.05, "DD-PBE0": 2.1, "HISS": 2.39, "HSE06, relaxed": 2.04}, "barrier's_range_across_methods": {"eV": 0.43, "percent_of_their_mean": 20}, "zero-point_change_eV": -0.1, "rates": {"100 °C": {"prefactor_THz": 2100.0, "log10_of_the_rate_per_second": {"r²SCAN": -11.2, "HSE06": -12.3, "DD-PBE0": -13.1, "HISS": -16.9, "HSE06, relaxed": -12.2}, "range_in_decades": 5.8, "H's_rate_over_D's": 4.3}, "250 °C": {"prefactor_THz": 580.0, "log10_of_the_rate_per_second": {"r²SCAN": -4.1, "HSE06": -4.9, "DD-PBE0": -5.5, "HISS": -8.2, "HSE06, relaxed": -4.9}, "range_in_decades": 4.1, "H's_rate_over_D's": 2.3}, "400 °C": {"prefactor_THz": 360.0, "log10_of_the_rate_per_second": {"r²SCAN": -0.1, "HSE06": -0.8, "DD-PBE0": -1.2, "HISS": -3.3, "HSE06, relaxed": -0.7}, "range_in_decades": 3.2, "H's_rate_over_D's": 1.9}}}]}], "note_on_the_runs": "A run of rough relaxations has up to four, with the time of all and the steps of the longest.", "run_times": ["rough r²SCAN relaxations of a search, in our DFT code, 9 runs (180 atoms): 311 to 583 s each on 8 vCPUs (AMD EPYC).", "rough r²SCAN bands, with their saddles and descents, in our DFT code, 23 runs (180 atoms): 197 to 2,271 s each on 8 vCPUs (AMD EPYC, Intel Xeon).", "r²SCAN saddle search and single point, in our DFT code, 4 runs (180 atoms): 338 to 631 s each on 8 vCPUs (AMD EPYC).", "single points in HSE06, DD-PBE0, HISS, with the search for lower states, in our DFT code, 6 runs (180 atoms): 38 to 65 s each on one H200.", "HSE06 saddle search and single point, in our DFT code, 3 runs (180 atoms): 30 to 36 s each on one H200.", "r²SCAN relaxation and single point, in our DFT code, 3 runs (180 atoms): 247 to 372 s each on 8 vCPUs (AMD EPYC, Intel Xeon).", "HSE06 relaxation and single point, in our DFT code, 3 runs (180 atoms): 23 to 26 s each on one H200.", "the whole cell's rough r²SCAN force constants, by finite differences, in our DFT code, 4 runs (180 atoms): 186 to 207 s each on one H200."]}